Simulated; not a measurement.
{"series": "Local modes of Mg_Hf–Si_Hf in polar orthorhombic HfO₂, by charge", "what_changes": "the charge", "about": "These values are gathered from the members' own records, and the series may have further members that aren't given here. A pair of members is compared in the methods that have both. The methods disagree on it if two put it in opposite orders, each by more than any stated margin, and it's otherwise too close to tell if one is within that margin. Signs are counted likewise. A percentage is null where the mean size is within the margin. Agreement between methods doesn't show that they're right.", "quantities": [{"quantity": "the harmonic wavenumber of the highest local vibrational mode of the defect's light atoms and their neighbours, in cm⁻¹", "methods_and_checks": ["Plane-wave PAW DFT in VASP, by finite displacements, in cells of 64 to 224 sites. Each method relaxes the defect itself, on one fixed lattice. A mode counts as local only outside the host's phonon bands, so a defect with none may still vibrate faster than one whose mode lies in a gap between them. Another method's value is for the mode that is highest in r²SCAN, though it may not be that method's own highest. It's r²SCAN's value times their ratio, which may be from a smaller cell or fewer k-points. A small v is a vacancy. For modes of heavier atoms, r²SCAN passed a check against 45 measured lines in semiconductors, with none in an oxide. It found no mode for one. Its harmonic values of the rest were 2.0% off on average and 9% at worst, and its changes between defects in one host were 8% off, with the right sign in 269 of the 270 that were over 3%. HSE06 was about 2% off, and PBEsol and RPBE 3 to 4% too low."], "members": [{"member": "-3", "note": "In r²SCAN it lies 7% above the host's phonon bands. The light atom with the largest share is Si (19%), which is nearest to O at 1.67 Å and O at 1.67 Å.", "r²SCAN": 840.0, "HSE06": 848.0, "PBEsol": 787.0, "RPBE": 793.0}, {"member": "-2", "note": "In r²SCAN it lies 7% above the host's phonon bands. The light atom with the largest share is Si (18%), which is nearest to O at 1.68 Å and O at 1.69 Å. Its form may be metastable in r²SCAN.", "r²SCAN": 843.0, "HSE06": 854.0, "PBEsol": 813.0, "RPBE": 815.0}], "agreement": {"margin": 10.0, "all methods": {"on_each_member's_sign": {"agree": 2, "disagree": 0}, "on_each_pair's_order": {"agree": 0, "disagree": 0, "too_close_to_tell": 1}}, "HSE06 against r²SCAN": {"on_each_member's_sign": {"agree": 2, "disagree": 0}, "on_each_pair's_order": {"agree": 0, "disagree": 0, "too_close_to_tell": 1}, "mean_difference": 9.5, "mean_absolute_difference_as_percent_of_the_mean_size": 1.1, "mean_absolute_difference_in_changes_between_members_as_percent_of_their_mean_size": null}, "PBEsol against r²SCAN": {"on_each_member's_sign": {"agree": 2, "disagree": 0}, "on_each_pair's_order": {"agree": 0, "disagree": 0, "too_close_to_tell": 1}, "mean_difference": -41.5, "mean_absolute_difference_as_percent_of_the_mean_size": 4.9, "mean_absolute_difference_in_changes_between_members_as_percent_of_their_mean_size": null}, "RPBE against r²SCAN": {"on_each_member's_sign": {"agree": 2, "disagree": 0}, "on_each_pair's_order": {"agree": 0, "disagree": 0, "too_close_to_tell": 1}, "mean_difference": -37.5, "mean_absolute_difference_as_percent_of_the_mean_size": 4.5, "mean_absolute_difference_in_changes_between_members_as_percent_of_their_mean_size": null}}}]}